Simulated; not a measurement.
{"property": "ideal tensile strength", "host": "TiO2", "host_structure": "rutile-type", "load": "tension along [1 1 0]", "series": ["Ideal strengths of rutile-type TiO2", "The ideal strength of rutile-type crystals in tension along [1 1 0]"], "definition": "The crystal is stretched along [1 1 0], which is z, with its atoms and the other five stresses relaxed. The x axis is along [0 0 1]. The ideal strength is the first peak of the true stress against the engineering strain, along a path that keeps the cell's periodicity and the symmetry that the load leaves. It is an upper bound for a crystal with no defects, and real ones usually fail far below it.", "method": "r²SCAN, PBEsol and RPBE each relaxed the crystal and followed its own path, in VASP 6.6.1 (a patched build), in a cell of 6 atoms with 432 k-points and Gaussian smearing of 0.07 eV. All values are from plane waves to 600 eV and the PAW datasets Ti_sv_GW and O_GW_new. Stresses were corrected for the basis's Pulay stress. An optimiser of ours relaxed whatever the load's symmetry leaves free, until what was left should change the stress by about 1% or 0.02 GPa, though a point, even the peak, can be some 6% high where the crystal is about to give way. The highest point was then nudged, within that symmetry, and relaxed again more tightly. A fall of under 2% or 0.03 GPa isn't counted as a peak. The peak is the highest calculated point, so its strain can be off by half a step, and its stress can be about 2% low. HSE06 is a single point at r²SCAN's peak, on 54 k-points. Its stress is the slope of its energy along that path, with r²SCAN's change to the finer mesh added, so it only estimates its own peak. The runs had no spin. r²SCAN's path was tested near its highest stress, and further back if it was unstable there. The test took the phonons by finite displacements (Phonopy), at the 4 wavevectors of a supercell of 24 atoms with 32 k-points, and long waves in every direction from the elastic constants under that stress. It misses instabilities at other wavevectors, and any that has healed by that strain. Wavevectors are in the conventional cell's reciprocal vectors. A long wave's stiffness isn't given where a phonon at Γ is imaginary. Gaps are those on the k-mesh. There is no spin–orbit coupling, zero-point motion or temperature.", "known_errors": "On the cases calculated so far, the main method missed its check against published measurements, most of them taken from abstracts or at second hand: the limit in tension should be at least the strength of the best whiskers, nanowires and sheets, and was 2.4 times that at the median of 31 axes. But it was over 10% below in 5, mostly fcc metals along [1 1 0], whose measurements are themselves doubtful. Over all, the order was right in 84% of the pairs whose measurements differ by over 30%. In a sample of cases, a finer k-mesh with less smearing moved most peaks by under 1%, but several metals' by up to 7%. Where a curve pauses, the mesh can also decide whether that pause counts as the first peak, and so change the value severalfold. Single points in a second code, our DFT code, on the same structures gave most peak stresses within 2%, and all over 1 GPa within 6%. Where PBEsol's peak was estimated in the same way as HSE06's, as a test, it missed that functional's own by 1% at the median, but by over 10% in a few cases.", "peak_stress_GPa": {"r2SCAN": 30.0, "PBEsol": 28.9, "RPBE": 21.7, "HSE06": 29.7}, "agreement": "The methods span 8.3 GPa, or 30% of their mean size.", "strain_at_the_peak_percent": {"r2SCAN": 13.8, "PBEsol": 13.8, "RPBE": 15.0}, "how_the_path_ends": {"r2SCAN, PBEsol and RPBE": "The stress passes through a smooth peak."}, "earlier_instability": "In r²SCAN the path is already unstable at its first point, a strain of 1.0%, by a soft phonon at Γ. So the crystal wouldn't follow it.", "peak_stress_over_modulus_under_this_load_r2SCAN": 0.071, "unstrained_crystal": {"space_group": "P4_2/mnm (136)", "conventional_cell_to_which_the_indices_refer": {"r2SCAN": {"a_ang": 4.597, "c_ang": 2.953}, "PBEsol": {"a_ang": 4.592, "c_ang": 2.939}, "RPBE": {"a_ang": 4.687, "c_ang": 2.979}}, "modulus_under_this_load_from_the_elastic_constants_r2SCAN_GPa": 422, "the_same_from_a_parabola_through_the_path's_first_three_points_r2SCAN_GPa": 423, "structure_r2SCAN": {"cell_ang": [[0.0, 3.25, 3.25], [0.0, -3.25, 3.25], [2.953, 0.0, 0.0]], "atoms_ang": ["Ti 0.000 0.000 0.000", "Ti 1.476 0.000 3.250", "O 0.000 0.000 1.981", "O 0.000 0.000 4.520", "O 1.476 -1.981 3.250", "O 1.476 1.981 3.250"]}}, "path_r2SCAN": {"columns": ["strain_percent", "stress_GPa", "energy_meV_per_atom", "volume_change_percent", "strain_along_x_percent", "strain_along_y_percent", "the_Ti–O_bond_that_stretches_most_ang", "gap_eV"], "rows": ["0.0 | 0.02 | 0.0 | 0.0 | 0.0 | 0.0 | 1.981 | 2.21", "1.0 | 4.11 | 1.4 | 0.8 | -0.3 | 0.1 | 2.002 | 2.22", "2.5 | 9.71 | 8.2 | 1.9 | -0.8 | 0.3 | 2.036 | 2.22", "5.0 | 17.6 | 30.5 | 4.0 | -1.4 | 0.5 | 2.098 | 2.23", "7.5 | 23.5 | 63.8 | 6.2 | -1.9 | 0.8 | 2.166 | 2.26", "10.0 | 27.3 | 105.0 | 8.6 | -2.4 | 1.1 | 2.24 | 2.25", "12.5 | 29.4 | 150.9 | 11.0 | -2.7 | 1.4 | 2.32 | 2.22", "13.8 | 30.0 | 174.8 | 12.3 | -2.8 | 1.5 | 2.36 | 2.14", "15.0 | 30.0 | 199.1 | 13.6 | -2.9 | 1.7 | 2.404 | 2.06", "17.5 | 29.8 | 247.4 | 16.1 | -3.1 | 2.0 | 2.488 | 1.9", "20.0 | 28.7 | 294.6 | 18.7 | -3.2 | 2.2 | 2.575 | 1.73"]}, "tests_of_stability_r2SCAN": {"columns": ["strain_percent", "lowest_phonon"], "rows": ["1.0 | 2.94i THz at Γ", "2.5 | 5.12i THz at Γ", "5.0 | 7.08i THz at Γ", "7.5 | 8.41i THz at Γ", "12.5 | 9.60i THz at Γ"]}, "path_PBEsol_strain_percent_and_stress_GPa": "0.0 0.01; 1.0 3.95; 2.5 9.35; 5.0 17.0; 7.5 22.7; 10.0 26.4; 12.5 28.3; 13.8 28.9; 15.0 28.8; 17.5 28.5; 20.0 27.4", "path_RPBE_strain_percent_and_stress_GPa": "0.0 0.0; 1.0 3.28; 2.5 7.68; 5.0 13.7; 7.5 17.7; 10.0 20.4; 12.5 21.6; 15.0 21.7; 17.5 21.0", "at_the_highest_stress_r2SCAN": {"space_group": "Cmmm (65)", "stresses_xx_yy_zz_yz_xz_xy_GPa_tension_positive": [0.02, 0.0, 30.0, 0.0, 0.0, 0.0], "bonds_in_the_cell_with_their_lengths_unstrained_and_here_ang": ["2 Ti–O: 1.98 to 2.36", "2 Ti–O: 1.98 to 2.05", "4 Ti–O: 1.95 to 1.96", "4 Ti–O: 1.95 to 1.90"], "structure": {"cell_ang": [[0.0, 3.3, 3.697], [0.0, -3.3, 3.697], [2.87, 0.0, 0.0]], "atoms_ang": ["Ti 0.000 0.000 0.000", "Ti 1.435 0.000 3.697", "O 0.000 0.000 2.360", "O 0.000 0.000 5.035", "O 1.435 -2.048 3.697", "O 1.435 2.048 3.697"]}}, "gaps_there_on_HSE06's_mesh_eV": {"HSE06": 3.35, "r2SCAN": 2.27}, "run_times": ["r²SCAN relaxation of the crystal, in VASP (6 atoms): 274 s on 16 vCPUs (AMD EPYC).", "r²SCAN relaxations along the path, in VASP (6 atoms): 493 s on 16 vCPUs (AMD EPYC).", "HSE06 single point at the peak, in VASP (6 atoms): 626 s on 32 vCPUs (AMD EPYC).", "r²SCAN single point at the peak, in VASP (6 atoms): 21 s on 16 vCPUs (AMD EPYC).", "r²SCAN phonons and stiffness of the unstrained crystal, in VASP (24 atoms): 652 s on 32 vCPUs (AMD EPYC).", "r²SCAN phonons and stiffness of the strained crystal, in VASP, 5 runs (24 atoms): 1,203 to 1,570 s each on 32 vCPUs (AMD EPYC).", "PBEsol relaxation of the crystal, in VASP (6 atoms): 53 s on 16 vCPUs (AMD EPYC).", "PBEsol relaxations along the path, in VASP (6 atoms): 236 s on 16 vCPUs (AMD EPYC).", "RPBE relaxation of the crystal, in VASP (6 atoms): 63 s on 16 vCPUs (AMD EPYC).", "RPBE relaxations along the path, in VASP (6 atoms): 267 s on 16 vCPUs (AMD EPYC)."]}